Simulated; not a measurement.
{"material": "Pm-3m HfRu(100) on P4/nmm WO₃(001)", "family": "metals on semiconductors and insulators", "design": {"substrate": "WO3", "film": "HfRu", "fit": 1}, "method": "One abrupt interface between two stoichiometric slabs in vacuum, at 0 K, with the film strained to the substrate. Indices are on the axes of each space group's standard setting. Each crystal was relaxed beforehand in r²SCAN+rVV10 in VASP. The learned potential PET-MAD ranked its faces and endings, and with D3 chose the arrangement, and but for magnetic metals and some other magnets set the film's thinning and inner displacements and each slab's far face, which DFT holds as they are. r²SCAN+rVV10 in our DFT code (PAW, 480 eV, dipole correction) relaxed up to 6 Å on each side of the interface, and the same atoms of each slab alone, for up to three pairs of endings. The values are those of the pair with the highest work of separation less the cost of its two cuts, which is the potential's less what the bare slabs gain in DFT. Band edges are those of the unstrained bulk crystals in HSE06, plus any spin–orbit shift from r²SCAN in VASP, lined up by the atoms' potentials in each slab's middle, and followed to the interface along any field there.", "check_against_measurements": {"summary": "The barriers were compared with published measurements on 249 pairs, whatever face was measured and with a pair's two barriers related by its measured gap, and were 0.45 eV off for electrons and 0.53 for holes (root mean square), with the largest misses on wide gaps. Their differences between two substrates under one metal beat predicting none, though for electrons only narrowly without the gaps of over 5 eV, but those between two metals on one substrate didn't: they were 0.44 eV off against 0.38, though 70% of those measured at 0.2 eV or more had the right sign. The works were compared with those of 62 pairs, mostly from liquid drops on ceramics or glass and then raised by 28% (the median by which the solid metals' calculated surface energies exceed their liquids' measured surface tensions), and were 0.76 J/m² too high on average, most of all on nitrides, SiC and diamond, and their differences were worse than predicting none (1.04 against 0.54 J/m²). The dipole is unchecked. Where two metals' barriers were calculated to differ by 0.65 eV or more, the measured difference was typically a third of that, so a ranking of metals is the calculation's, and may not hold in real contacts. The 25 electron barriers that were calculated at 0.6 eV or less, with 1.5 eV or more for holes, were 0.5 eV too low on average. About a fifth of the library was added after this comparison: most of its magnets, ordered alloys and semimetals, every crystal of over 24 atoms, and those with Pr, Nd or a noble gas. Eleven electron barriers with those metals, seven of them Cr's, were then 0.77 eV off, or 0.43 without Cr on BN, which was 2.2 eV too low. Three more were stopped unfinished.", "properties": {"electron barrier": {"bar": "missed, with an error in a change of substrate of 0.63 eV, against a bar of 0.40 and 1.31 for predicting no change", "least_change_taken_as_resolved": "0.65 eV"}, "hole barrier": {"bar": "missed, with an error in a change of substrate of 0.80 eV, against a bar of 0.40 and 1.71 for predicting no change", "least_change_taken_as_resolved": "0.8 eV"}}, "failed": {"a barrier's change between two metals on one substrate": "an error of 0.44 eV, against a bar of 0.40 and 0.38 for predicting no change", "work of separation": "an error in a change of 1.04 J/m², against a bar of 0.45 and 0.54 for predicting no change"}}, "warnings": ["Nothing tests how far the two crystals would react in time, or whether this interface could be grown. Other faces, endings or oxygen contents can give very different values."], "caution": "Some of these results are doubtful; see the notes after them.", "substrate": {"formula": "WO3", "space_group": "P4/nmm", "lattice_lengths_A": [5.302, 5.302, 3.92], "face": "(001)", "cells_in_the_ending": 1, "outer_planes_before_relaxing": "O, WO₄ at 2.0 Å, W at 2.3 Å (the cut goes through a plane of O₂, and leaves it partly filled, with O)", "on_the_relaxed_bare_face": "each element's outermost atom lies at a depth of 0.0 Å for O and 1.7 Å for W", "hse06_gap_eV": 1.66, "r2scan_rvv10_gap_without_spin_orbit_coupling_eV": 0.94, "spin_orbit_coupling_included": true, "bare_ionisation_energy_eV": 8.52, "bare_electron_affinity_eV": 6.85}, "film": {"formula": "HfRu", "space_group": "Pm-3m", "lattice_lengths_A": [3.219, 3.219, 3.219], "face": "(100)", "cells_in_the_ending": 1, "outer_planes_before_relaxing": "Hf, Ru at 1.6 Å", "on_the_relaxed_bare_face": "each element's outermost atom lies at a depth of 0.0 Å for Hf and 1.3 Å for Ru", "note": "The lattice lengths are the unstrained crystal's, and the bare levels the strained film's.", "bare_work_function_eV": 4.07}, "fit": "5 cells of HfRu(100) on 2 of WO₃(001), with [02-1] along [110], in 56.2 Å² and 136 atoms; the film is strained by +4.2% and +4.2% in the plane and −1.4% along its normal", "values": {"electron_barrier_eV": -0.84, "hole_barrier_eV": 2.5, "work_of_separation_J_per_m2": 2.66, "shortest_distance_across_A": 1.97, "interface_dipole_eV": -1.94}, "standard_errors": {"electron_barrier_eV": 0.84, "hole_barrier_eV": 0.84, "interface_dipole_eV": 0.84}, "definitions": {"electron_barrier_eV": "The substrate's conduction edge less the Fermi level.", "hole_barrier_eV": "The Fermi level less the substrate's valence edge.", "work_of_separation_J_per_m2": "The energy to part the interface into two relaxed slabs, with the film still strained.", "shortest_distance_across_A": "The shortest distance between an atom of the substrate and one of the film.", "interface_dipole_eV": "How far joining raises the film's levels against the substrate's, from where a common vacuum level puts them.", "standard_errors": "Rough allowances for tied endings, a field in a slab, charge in r²SCAN's bands or a semimetal's gap on the k-mesh. They aren't statistical, and leave out the method's own error."}, "search": ["the learned potential PET-MAD, with D3's dispersion, relaxed 32 placings of 2 pairs of endings, and has a work of separation of 2.84 J/m² for this one", "WO₃ ends, before relaxing and in one cell of its face, in O, WO₄ at 2.0 Å, W at 2.3 Å (the cut goes through a plane of O₂, and leaves it partly filled, with O)", "HfRu ends, before relaxing and in one cell of its face, in Hf, Ru at 1.6 Å"], "other_endings": [], "bonding": "shortest distance across 1.97 Å (Hf–O, the film's atom first); contacts within 1.17 times their covalent radii and 0.7 Å of both atoms' shortest: Hf–O 10.7 per nm² at 1.97–2.13 Å, Hf–W 1.8 per nm² at 3.66 Å", "structure": {"cell_A": [[5.302, 5.302, 0.0], [-5.302, 5.302, 0.0], [0.0, 0.0, 50.4]], "symbols": "O W O O O O W O O W O O O O W O O W O O O O W O O W O O O O W O O W O O O O W O O W O O O O W O O W O O O O W O O W O O O O W O O W O O O O W O O W O O O O W O O W O O O O W O O W O O O O W O Ru Hf Ru Hf Ru Hf Ru Hf Ru Hf Ru Hf Ru Hf Ru Hf Ru Hf Ru Hf Ru Hf Ru Hf Ru Hf Ru Hf Ru Hf Ru Hf Ru Hf Ru Hf Ru Hf Ru Hf", "substrate_atoms": 96, "positions_from_the_learned_potential_A": [[-0.0, 2.65, 7.35], [0.01, 2.65, 9.03], [-1.35, 6.6, 9.31], [-3.95, 6.6, 9.3], [1.35, 4.01, 9.29], [3.94, 4.0, 9.29], [-2.65, 5.3, 9.72], [-0.0, 2.66, 11.35], [-2.65, 5.3, 11.44], [0.0, 2.65, 13.11], [-1.33, 6.63, 13.36], [1.33, 1.33, 13.36], [1.33, 3.98, 13.36], [3.98, 3.98, 13.36], [-2.65, 5.3, 13.62], [0.0, 2.65, 15.27], [-2.65, 5.3, 15.37], [0.0, 2.65, 17.03], [-1.33, 6.63, 17.28], [1.33, 1.33, 17.28], [1.33, 3.98, 17.28], [3.98, 3.98, 17.28], [-2.65, 5.3, 17.54], [0.0, 2.65, 19.2], [-2.65, 5.3, 19.29], [0.0, 2.65, 20.95], [-1.33, 6.63, 21.2], [1.33, 1.33, 21.2], [1.33, 3.98, 21.2], [3.98, 3.98, 21.2], [-2.65, 5.3, 21.46], [0.0, 2.65, 23.12], [-2.65, 5.3, 23.21], [0.0, 2.65, 24.87], [-1.33, 6.63, 25.12], [1.33, 1.33, 25.12], [1.33, 3.98, 25.12], [3.98, 3.98, 25.12], [-2.66, 5.29, 25.21], [0.02, 2.74, 27.01], [-2.72, 5.23, 27.13], [-0.05, 2.67, 28.72], [-1.33, 6.77, 28.86], [1.18, 1.26, 29.06], [1.37, 3.88, 29.19], [-1.16, 9.38, 28.95], [-2.6, 5.43, 28.96], [-2.38, 5.71, 30.91], [-0.0, 7.95, 7.35], [0.01, 7.96, 9.03], [3.95, 6.6, 9.31], [1.35, 6.6, 9.3], [-3.96, 4.01, 9.29], [-1.36, 4.0, 9.29], [2.66, 5.3, 9.72], [-0.0, 7.96, 11.35], [2.65, 5.3, 11.44], [0.0, 7.95, 13.11], [-1.33, 1.33, 13.36], [1.33, 6.63, 13.36], [1.33, 9.28, 13.36], [-1.33, 3.98, 13.36], [2.65, 5.3, 13.62], [0.0, 7.95, 15.27], [2.65, 5.3, 15.37], [0.0, 7.95, 17.03], [-1.33, 1.33, 17.28], [1.33, 6.63, 17.28], [1.33, 9.28, 17.28], [-1.33, 3.98, 17.28], [2.65, 5.3, 17.54], [0.0, 7.95, 19.2], [2.65, 5.3, 19.29], [0.0, 7.95, 20.95], [-1.33, 1.33, 21.2], [1.33, 6.63, 21.2], [1.33, 9.28, 21.2], [-1.33, 3.98, 21.2], [2.65, 5.3, 21.46], [0.0, 7.95, 23.12], [2.65, 5.3, 23.21], [0.0, 7.95, 24.87], [-1.33, 1.33, 25.12], [1.33, 6.63, 25.12], [1.33, 9.28, 25.12], [-1.33, 3.98, 25.12], [2.64, 5.31, 25.21], [0.58, 7.97, 27.34], [2.54, 5.32, 27.13], [0.12, 7.99, 29.0], [-1.46, 1.46, 28.98], [1.17, 6.53, 29.87], [-3.87, 3.92, 29.92], [-1.27, 4.06, 29.14], [2.69, 5.25, 28.98], [2.99, 5.21, 30.92], [-0.87, 4.96, 43.05], [-1.93, 7.08, 41.83], [-0.87, 4.96, 40.13], [-1.93, 7.09, 38.61], [-0.87, 4.96, 36.94], [-1.92, 7.07, 35.44], [-0.82, 4.96, 33.75], [-1.92, 7.0, 32.33], [2.31, 3.9, 43.05], [1.25, 6.02, 41.83], [2.31, 3.9, 40.13], [1.25, 6.03, 38.61], [2.32, 3.9, 36.96], [1.26, 6.03, 35.35], [2.31, 3.87, 33.81], [1.37, 6.03, 31.95], [3.37, 7.08, 43.05], [-2.99, 3.9, 41.83], [3.37, 7.08, 40.13], [-2.99, 3.91, 38.61], [3.37, 7.09, 36.93], [-2.99, 3.9, 35.34], [3.38, 7.11, 33.71], [-3.07, 4.03, 31.92], [-4.05, 6.02, 43.05], [0.19, 2.84, 41.83], [-4.05, 6.02, 40.13], [0.19, 2.84, 38.61], [-4.05, 6.02, 36.95], [0.19, 2.85, 35.46], [-4.07, 6.02, 33.77], [0.17, 2.86, 32.39], [0.19, 8.14, 43.05], [4.44, 4.96, 41.83], [0.19, 8.14, 40.13], [4.43, 4.97, 38.61], [0.2, 8.14, 36.92], [4.43, 4.95, 35.44], [0.24, 8.13, 33.66], [4.35, 4.94, 32.32]], "relaxed_positions_A": [[-0.0, 2.65, 7.35], [0.01, 2.65, 9.03], [-1.35, 6.6, 9.31], [-3.95, 6.6, 9.3], [1.35, 4.01, 9.29], [3.94, 4.0, 9.29], [-2.65, 5.3, 9.72], [-0.0, 2.66, 11.35], [-2.65, 5.3, 11.44], [0.0, 2.65, 13.11], [-1.33, 6.63, 13.36], [1.33, 1.33, 13.36], [1.33, 3.98, 13.36], [3.98, 3.98, 13.36], [-2.65, 5.3, 13.62], [0.0, 2.65, 15.27], [-2.65, 5.3, 15.37], [0.0, 2.65, 17.03], [-1.33, 6.63, 17.28], [1.33, 1.33, 17.28], [1.33, 3.98, 17.28], [3.98, 3.98, 17.28], [-2.65, 5.3, 17.54], [0.0, 2.65, 19.2], [-2.65, 5.3, 19.29], [0.0, 2.65, 20.95], [-1.33, 6.63, 21.2], [1.33, 1.33, 21.2], [1.33, 3.98, 21.2], [3.98, 3.98, 21.2], [-2.65, 5.3, 21.46], [0.0, 2.65, 23.12], [-2.65, 5.3, 23.21], [0.0, 2.65, 24.87], [-1.33, 6.63, 25.12], [1.33, 1.33, 25.12], [1.33, 3.98, 25.12], [3.98, 3.98, 25.12], [-2.66, 5.29, 25.26], [-0.0, 2.72, 26.99], [-2.7, 5.23, 27.14], [-0.06, 2.65, 28.72], [-1.34, 6.78, 28.89], [1.17, 1.23, 29.01], [1.38, 3.84, 29.16], [-1.14, 9.38, 29.0], [-2.6, 5.41, 29.0], [-2.43, 5.72, 30.92], [-0.0, 7.95, 7.35], [0.01, 7.96, 9.03], [3.95, 6.6, 9.31], [1.35, 6.6, 9.3], [-3.96, 4.01, 9.29], [-1.36, 4.0, 9.29], [2.66, 5.3, 9.72], [-0.0, 7.96, 11.35], [2.65, 5.3, 11.44], [0.0, 7.95, 13.11], [-1.33, 1.33, 13.36], [1.33, 6.63, 13.36], [1.33, 9.28, 13.36], [-1.33, 3.98, 13.36], [2.65, 5.3, 13.62], [0.0, 7.95, 15.27], [2.65, 5.3, 15.37], [0.0, 7.95, 17.03], [-1.33, 1.33, 17.28], [1.33, 6.63, 17.28], [1.33, 9.28, 17.28], [-1.33, 3.98, 17.28], [2.65, 5.3, 17.54], [0.0, 7.95, 19.2], [2.65, 5.3, 19.29], [0.0, 7.95, 20.95], [-1.33, 1.33, 21.2], [1.33, 6.63, 21.2], [1.33, 9.28, 21.2], [-1.33, 3.98, 21.2], [2.65, 5.3, 21.46], [0.0, 7.95, 23.12], [2.65, 5.3, 23.21], [0.0, 7.95, 24.87], [-1.33, 1.33, 25.12], [1.33, 6.63, 25.12], [1.33, 9.28, 25.12], [-1.33, 3.98, 25.12], [2.64, 5.31, 25.28], [0.48, 7.96, 27.25], [2.55, 5.32, 27.15], [0.12, 7.98, 28.93], [-1.5, 1.47, 28.99], [1.13, 6.52, 29.87], [-3.82, 3.86, 29.87], [-1.23, 4.07, 29.15], [2.69, 5.22, 29.03], [2.92, 5.18, 30.95], [-0.91, 5.0, 42.99], [-1.97, 7.12, 41.76], [-0.91, 5.0, 40.06], [-1.97, 7.12, 38.54], [-0.92, 5.0, 36.89], [-1.96, 7.11, 35.41], [-0.83, 5.02, 33.71], [-2.01, 7.02, 32.33], [2.27, 3.94, 42.99], [1.21, 6.06, 41.76], [2.27, 3.94, 40.06], [1.21, 6.06, 38.54], [2.27, 3.95, 36.9], [1.21, 6.07, 35.31], [2.24, 3.87, 33.77], [1.3, 6.08, 31.93], [3.33, 7.12, 42.99], [-3.03, 3.94, 41.76], [3.33, 7.12, 40.06], [-3.03, 3.94, 38.54], [3.32, 7.13, 36.88], [-3.03, 3.95, 35.3], [3.29, 7.18, 33.67], [-3.17, 4.03, 31.9], [-4.09, 6.06, 42.99], [0.15, 2.88, 41.76], [-4.09, 6.06, 40.06], [0.15, 2.88, 38.54], [-4.09, 6.05, 36.89], [0.14, 2.88, 35.42], [-4.15, 6.07, 33.74], [0.1, 2.89, 32.37], [0.15, 8.18, 42.99], [4.39, 5.0, 41.76], [0.15, 8.18, 40.06], [4.39, 5.0, 38.54], [0.16, 8.18, 36.87], [4.38, 4.99, 35.42], [0.18, 8.18, 33.62], [4.31, 5.0, 32.34]], "largest_force_eV_per_A": 0.088}, "notes_on_the_results": {"known_limit": "Against measurements of liquid metals on crystals with a gap, this method's works of separation did worse than predicting no change. They are those of ideal, clean faces, and can be many times the measured ones, above all on diamond, SiC and nitrides. ", "warnings": ["Alone, the slab of WO₃ carries a field, by which its bare levels were moved 0.12 eV.", "WO₃'s bare levels, and so the dipole, are those of its partly filled plane, and may be far from a real surface's. So may the line-up, where the crystals hardly bond.", "The Fermi level has reached r²SCAN's own conduction band, whose carriers hold it back, so the barriers are less sure. The edges are read just behind the relaxed atoms.", "A negative barrier's size isn't reliable, since the edges were corrected after the charge had settled, and the k-mesh misses the band's extremum. It means that there is little or no barrier, and that the other is about the gap."]}, "run_times": ["structure search with the learned potential PET-MAD and D3 (136 atoms): 275 s on 16 vCPUs (Intel Xeon).", "r²SCAN+rVV10 potentials and edges of a bulk crystal in our DFT code (8 atoms): 8 s on 16 vCPUs (Intel Xeon).", "HSE06 band edges of a bulk crystal in our DFT code (8 atoms): 5 s on 16 vCPUs (AMD EPYC).", "r²SCAN+rVV10 relaxation of a slab in our DFT code, 3 runs (40 to 136 atoms): 70 to 476 s each on 16 vCPUs (AMD EPYC).", "r²SCAN+rVV10 single point of a slab in our DFT code, 3 runs (40 to 136 atoms): 56 to 357 s each on 16 vCPUs (AMD EPYC)."]}